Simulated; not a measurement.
{"property": "ideal shear strength", "host": "CaO", "host_structure": "rock-salt", "load": "shear on (0 0 1) along [1 1 0]", "series": ["Ideal strengths of rock-salt CaO", "The ideal strength of rock-salt crystals in shear on (0 0 1) along [1 1 0]"], "definition": "The crystal's (0 0 1) planes, whose normal is z, are sheared evenly towards [1 1 0], which is x, with its atoms and the other five stresses relaxed. The ideal strength is the first peak of the true stress against the engineering strain, along a path that keeps the cell's periodicity and the symmetry that the load leaves. It is an upper bound for a crystal with no defects, and real ones usually fail far below it.", "method": "r²SCAN, PBEsol and RPBE each relaxed the crystal and followed its own path, in VASP 6.6.1 (a patched build), in a cell of 2 atoms with 512 k-points and Gaussian smearing of 0.07 eV. All values are from plane waves to 600 eV and the PAW datasets Ca_sv_GW and O_GW_new. Stresses were corrected for the basis's Pulay stress. An optimiser of ours relaxed whatever the load's symmetry leaves free, until what was left should change the stress by about 1% or 0.02 GPa, though a point, even the peak, can be some 6% high where the crystal is about to give way. The highest point was then nudged, within that symmetry, and relaxed again more tightly. A fall of under 2% or 0.03 GPa isn't counted as a peak. The peak is the highest calculated point, so its strain can be off by half a step, and its stress can be about 2% low. HSE06 is a single point at r²SCAN's peak, on 216 k-points. Its stress is the slope of its energy along that path, with r²SCAN's change to the finer mesh added, so it only estimates its own peak. The runs had no spin. r²SCAN's path was tested near its highest stress, and further back if it was unstable there. The test took the phonons by finite displacements (Phonopy), at the 16 wavevectors of a supercell of 32 atoms with 20 k-points, and long waves in every direction from the elastic constants under that stress. It misses instabilities at other wavevectors, and any that has healed by that strain. Wavevectors are in the conventional cell's reciprocal vectors. Gaps are those on the k-mesh. There is no spin–orbit coupling, zero-point motion or temperature.", "known_errors": "On the cases calculated so far, the main method missed its check against published measurements, most of them taken from abstracts or at second hand: a crystal's lowest limit in shear differed from the stress at an indenter's first pop-in by 38% (1.9 GPa) at the median of 22 crystals, and was the higher in 12, and the order was right in 83% of the pairs whose measurements differ by over 30%. In a sample of cases, a finer k-mesh with less smearing moved most peaks by under 1%, but several metals' by up to 7%. Where a curve pauses, the mesh can also decide whether that pause counts as the first peak, and so change the value severalfold. Single points in a second code, our DFT code, on the same structures gave most peak stresses within 2%, and all over 1 GPa within 6%. Where PBEsol's peak was estimated in the same way as HSE06's, as a test, it missed that functional's own by 1% at the median, but by over 10% in a few cases.", "peak_stress_GPa": {"r2SCAN": 13.6, "PBEsol": 13.2, "RPBE": 12.1, "HSE06": 13.8}, "agreement": "The methods span 1.7 GPa, or 13% of their mean size.", "strain_at_the_peak_percent": {"r2SCAN": 28.0, "PBEsol": 28.0, "RPBE": 24.5}, "how_the_path_ends": {"r2SCAN, PBEsol and RPBE": "The stress passes through a smooth peak."}, "earlier_instability": "In r²SCAN no tested phonon or long wave is clearly unstable at a strain of 24.5%, where the stress is 99% of its highest.", "peak_stress_over_modulus_under_this_load_r2SCAN": 0.171, "unstrained_crystal": {"space_group": "Fm-3m (225)", "conventional_cell_to_which_the_indices_refer": {"r2SCAN": {"a_ang": 4.792}, "PBEsol": {"a_ang": 4.764}, "RPBE": {"a_ang": 4.886}}, "modulus_under_this_load_from_the_elastic_constants_r2SCAN_GPa": 80, "the_same_from_a_parabola_through_the_path's_first_three_points_r2SCAN_GPa": 80, "structure_r2SCAN": {"cell_ang": [[1.694, 1.694, 2.396], [1.694, -1.694, 2.396], [3.388, 0.0, 0.0]], "atoms_ang": ["Ca 0.000 0.000 0.000", "O 3.388 0.000 2.396"]}}, "path_r2SCAN": {"columns": ["strain_percent", "stress_GPa", "energy_meV_per_atom", "volume_change_percent", "strain_along_z_percent", "the_Ca–O_bond_that_stretches_most_ang", "gap_eV"], "rows": ["0.0 | 0.0 | 0.0 | 0.0 | 0.0 | 2.396 | 4.2", "1.4 | 1.11 | 0.7 | 0.0 | 0.0 | 2.396 | 4.17", "3.5 | 2.77 | 4.2 | 0.0 | 0.0 | 2.398 | 4.13", "7.0 | 5.42 | 16.6 | -0.1 | 0.1 | 2.405 | 4.04", "10.5 | 7.85 | 36.8 | -0.3 | 0.3 | 2.416 | 3.94", "14.0 | 9.95 | 64.2 | -0.5 | 0.6 | 2.432 | 3.84", "17.5 | 11.6 | 97.8 | -0.7 | 0.9 | 2.453 | 3.75", "21.0 | 12.8 | 136.2 | -0.9 | 1.2 | 2.477 | 3.66", "24.5 | 13.5 | 177.7 | -1.2 | 1.7 | 2.505 | 3.6", "28.0 | 13.6 | 220.6 | -1.4 | 2.1 | 2.537 | 3.56", "31.5 | 13.3 | 263.2 | -1.6 | 2.6 | 2.57 | 3.54"]}, "tests_of_stability_r2SCAN": {"columns": ["strain_percent", "lowest_phonon", "stiffness_of_the_softest_long_wave_GPa"], "rows": ["24.5 | 2.08 THz at q = (0, 0, 1) | 11.4"]}, "path_PBEsol_strain_percent_and_stress_GPa": "0.0 0.0; 1.4 1.08; 3.5 2.7; 7.0 5.28; 10.5 7.64; 14.0 9.69; 17.5 11.3; 21.0 12.5; 24.5 13.1; 28.0 13.2; 31.5 12.9", "path_RPBE_strain_percent_and_stress_GPa": "0.0 0.0; 1.4 1.03; 3.5 2.57; 7.0 5.02; 10.5 7.26; 14.0 9.17; 17.5 10.7; 21.0 11.6; 24.5 12.1; 28.0 12.0; 31.5 11.4", "at_the_highest_stress_r2SCAN": {"space_group": "C2/m (12)", "stresses_xx_yy_zz_yz_xz_xy_GPa_tension_positive": [0.0, 0.0, 0.0, 0.0, 13.6, 0.0], "bonds_in_the_cell_with_their_lengths_unstrained_and_here_ang": ["2 Ca–O: 2.40 to 2.54", "4 Ca–O: 2.40 to 2.36"], "structure": {"cell_ang": [[2.259, 1.745, 2.446], [2.259, -1.745, 2.446], [3.177, 0.0, 0.0]], "atoms_ang": ["Ca 0.000 0.000 0.000", "O 3.848 0.000 2.446"]}}, "gaps_there_on_HSE06's_mesh_eV": {"HSE06": 4.66, "r2SCAN": 3.56}, "run_times": ["r²SCAN relaxation of the crystal, in VASP (2 atoms): 82 s on 16 vCPUs (AMD EPYC).", "r²SCAN relaxations along the path, in VASP (2 atoms): 300 s on 16 vCPUs (Intel Xeon).", "HSE06 single point at the peak, in VASP (2 atoms): 317 s on 32 vCPUs (AMD EPYC).", "r²SCAN single point at the peak, in VASP (2 atoms): 13 s on 16 vCPUs (AMD EPYC).", "r²SCAN phonons and stiffness of the unstrained crystal, in VASP (32 atoms): 330 s on 32 vCPUs (AMD EPYC).", "r²SCAN phonons and stiffness of the strained crystal, in VASP (32 atoms): 725 s on 32 vCPUs (AMD EPYC).", "PBEsol relaxation of the crystal, in VASP (2 atoms): 10 s on 16 vCPUs (AMD EPYC).", "PBEsol relaxations along the path, in VASP (2 atoms): 104 s on 16 vCPUs (AMD EPYC).", "RPBE relaxation of the crystal, in VASP (2 atoms): 12 s on 16 vCPUs (Intel Xeon).", "RPBE relaxations along the path, in VASP (2 atoms): 125 s on 16 vCPUs (AMD EPYC)."]}